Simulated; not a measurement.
{"formula": "GeO", "space_group": "Pca2_1", "property": "band gap", "method": {"name": "HSE06, without phonons or spin–orbit coupling, but for the values that name the coupling", "program": "dft", "known_error": "In our tests on 31 oxides and halides of Zn, Cd, Ga, In, Ge, Sn or Sb, HSE06's gap was nearly always narrower than the measured one, by 0.55 eV on average."}, "notes": ["HSE06's band edges were sought on its k-mesh, at points where the ground state's bands lie at or near their edges, and where its own levels pointed to a narrower gap. So a place that symmetry doesn't fix is usually taken from those bands, and is only rough.", "Coordinates of k are in the reciprocal axes of the conventional cell."], "values": {"band_gap_eV": 2.71, "gap_type": "indirect", "valence_top_at": "Γ", "conduction_bottom_at": "near k = (0, 0.15, 0)", "least_direct_gap_eV": 2.8, "least_direct_gap_at": "Γ", "band_gap_with_spin_orbit_eV": 2.7}, "structure": {"cell": {"a": 5.054, "b": 5.268, "c": 4.739}, "sites": [["Ge", "4a", 0.0372, 0.22, 0], ["O", "4a", 0.1232, 0.0951, 0.369]], "relaxed_in": "r²SCAN+rVV10", "starting_structure": "a guess, made by putting other elements into another crystal's structure, and relaxing or resizing it with learned potentials"}, "ground_state": {"method": "r²SCAN+rVV10", "program": "dft", "energy_above_hull_meV_per_atom": 170, "band_gap_eV": 2.18, "magnetic_order": "none"}, "notes_on_the_results": {"notes": ["At their nearest, the two edges' k-points lie 0.18 Å⁻¹ apart.", "The gap with spin–orbit coupling is HSE06's, less the 0.01 eV that the coupling takes from the gap in r²SCAN on this structure."]}, "run_times": {"this_property": ["HSE06 single point with band energies (8 atoms, 5×5×5 k-mesh, bands at 2 k-points): 46 s on 16 vCPUs (AMD EPYC).", "r²SCAN single point, 2 runs (8 atoms): 4 s (96 k-points) and 19 s (300 k-points) on 4 vCPUs.", "r²SCAN single point with band energies, 2 runs (8 atoms, 96 k-points): 7 s (bands at 21 k-points) and 15 s (bands at 114 k-points) on 4 vCPUs (AMD EPYC).", "r²SCAN+SOC single point with band energies (8 atoms, 96 k-points, with a search for the band edges): 2.0 min on 16 vCPUs (Intel Xeon).", "Together these used 47 vCPU-minutes.", "Of these, the runs added for a study of the band edges with spin–orbit coupling used 35 vCPU-minutes."]}}